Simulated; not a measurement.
{"formula": "Y8Bi3Sb3", "space_group": "C2", "property": "magnetic ground state among collinear orders", "method": {"name": "r²SCAN+rVV10", "program": "dft", "known_error": "On metals with no moment on V to Ni or in an f shell in our tests, it told rightly whether a magnet has a net moment or is an antiferromagnet in 4 of 7, gave moments to 7 of 18 that have no magnetic order, and made weak magnets' moments several times too large. Its competing phases and elements may have used any of our builds. Put on one zero, their energies agreed within 0.13 meV per atom in nine of ten, but about one magnetic run in fifty ended in another state."}, "notes": ["The moments are spins alone, and a site's is that within a sphere whose radius is about 0.4 of its atom's shortest bond.", "A label such as Y1 counts that element's sites, in the structure's order.", "The values with spin–orbit coupling rest on a further run, with no atom moved and the spins started along c. All the others leave it out.", "r²SCAN+rVV10 can give a metal moments that are too large, or that the real one lacks, and can choose the wrong order."], "caution": "Some of these results are doubtful; see the notes after them.", "structure": {"cell": {"a": 13.116, "b": 9.271, "c": 9.261, "beta": 134.89}, "sites": [["Y", "4c", 0.0754, 0, 0.3988], ["Y", "4c", 0.0762, 0.3556, 0.2574], ["Y", "4c", 0.1727, 0.6014, 0.7425], ["Y", "4c", 0.1774, 0.7493, 0.1068], ["Bi", "2a", 0, 0.0539, 0], ["Bi", "4c", 0.2493, 0.4252, 0.1231], ["Sb", "2b", 0, 0.2996, 0.5], ["Sb", "4c", 0.124, 0.6779, 0.3734]], "relaxed_in": "r²SCAN+rVV10", "starting_structure": "a guess, made by putting other elements into another crystal's structure, and relaxing or resizing it with learned potentials"}, "values": {"magnetic_order": "ferromagnetic", "kind_of_order_is_decided_in_this_method": true, "net_moment_μB_per_formula_unit": 5.54, "magnetisation_T": 0.16, "site_moments_μB": {"Y1": 0.34, "Y2": 0.32, "Y3": 0.34, "Y4": 0.32, "Bi1": -0.04, "Bi2": -0.04, "Sb1": -0.04, "Sb2": -0.04}, "spin_polarisation_at_fermi_level_percent": -11, "with_spin_orbit": {"sizes_of_spin_moments_μB": {"Y": 0.33}, "net_spin_moment_μB_per_formula_unit": 5.56}, "without_it_on_the_same_k_points": {"sizes_of_spin_moments_μB": {"Y": 0.33}, "net_spin_moment_μB_per_formula_unit": 5.54}, "list_of_orders": [{"order": "parallel spins", "energy_meV_per_magnetic_atom": 0}, {"order": "spins opposed in none of the Y3–Y3 pairs at 3.46 Å, none of the Y1–Y1 pairs at 3.56 Å, all of the Y2–Y2 pairs at 3.64 Å and all of the Y3–Y3 pairs at 5.89 Å (0.2 μB on only 3/4 of the Y)", "energy_meV_per_magnetic_atom": 18.2}, {"order": "spins opposed in none of the Y4–Y4 pairs at 3.55 Å, all of the Y1–Y1 pairs at 3.56 Å and none of the Y2–Y2 pairs at 3.64 Å (0.2 μB on only 3/4 of the Y)", "energy_meV_per_magnetic_atom": 18.8}, {"order": "spins opposed in all of the Y3–Y3 pairs at 3.46 Å, none of the Y4–Y4 pairs at 3.55 Å and none of the Y3–Y3 pairs at 5.89 Å (0.2 μB on only 1/4 of the Y)", "energy_meV_per_magnetic_atom": 22}]}, "ground_state": {"method": "r²SCAN+rVV10", "program": "dft", "energy_above_hull_meV_per_atom": 46}, "notes_on_the_results": {"notes": ["By their coarse meshes of k-points, the list's energies can be several meV off.", "The polarisation is averaged over about 0.1 eV, and is negative since it favours the minority spin.", "This is the lowest state found from 39 collinear starts. The list's distances and energies, per Y, are from rougher runs with fewer k-points, on the structure relaxed from parallel spins. With the two compared states relaxed and with the full k-points, the best other state lies 16.0 meV per Y higher. The list leaves out further states, from +20 up.", "It isn't a half-metal: the minority spin has a gap of 0.70 eV, but the Fermi level lies 0.10 eV above it."]}}